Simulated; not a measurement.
{"material": "I4/mmm TiGa₃(112) on Pnna GeAsSe(001)", "family": "metals on semiconductors and insulators", "design": {"substrate": "GeAsSe", "film": "TiGa3", "fit": 1}, "method": "One abrupt interface between two stoichiometric slabs in vacuum, at 0 K, with the film strained to the substrate. Indices are on the axes of each space group's standard setting. Each crystal was relaxed beforehand in r²SCAN+rVV10 in VASP. The learned potential PET-MAD ranked its faces and endings, and with D3 chose the arrangement, and but for magnetic metals and some other magnets set the film's thinning and inner displacements and each slab's far face, which DFT holds as they are. r²SCAN+rVV10 in our DFT code (PAW, 480 eV, dipole correction) relaxed up to 6 Å on each side of the interface, and the same atoms of each slab alone, for up to three pairs of endings. The values are those of the pair with the highest work of separation less the cost of its two cuts, which is the potential's less what the bare slabs gain in DFT. Band edges are those of the unstrained bulk crystals in HSE06, plus any spin–orbit shift from r²SCAN in VASP, lined up by the atoms' potentials in each slab's middle, and followed to the interface along any field there.", "check_against_measurements": {"summary": "The barriers were compared with published measurements on 249 pairs, whatever face was measured and with a pair's two barriers related by its measured gap, and were 0.45 eV off for electrons and 0.53 for holes (root mean square), with the largest misses on wide gaps. Their differences between two substrates under one metal beat predicting none, though for electrons only narrowly without the gaps of over 5 eV, but those between two metals on one substrate didn't: they were 0.44 eV off against 0.38, though 70% of those measured at 0.2 eV or more had the right sign. The works were compared with those of 62 pairs, mostly from liquid drops on ceramics or glass and then raised by 28% (the median by which the solid metals' calculated surface energies exceed their liquids' measured surface tensions), and were 0.76 J/m² too high on average, most of all on nitrides, SiC and diamond, and their differences were worse than predicting none (1.04 against 0.54 J/m²). The dipole is unchecked. Where two metals' barriers were calculated to differ by 0.65 eV or more, the measured difference was typically a third of that, so a ranking of metals is the calculation's, and may not hold in real contacts. The 25 electron barriers that were calculated at 0.6 eV or less, with 1.5 eV or more for holes, were 0.5 eV too low on average. About a fifth of the library was added after this comparison: most of its magnets, ordered alloys and semimetals, every crystal of over 24 atoms, and those with Pr, Nd or a noble gas. Eleven electron barriers with those metals, seven of them Cr's, were then 0.77 eV off, or 0.43 without Cr on BN, which was 2.2 eV too low. Three more were stopped unfinished.", "properties": {"electron barrier": {"bar": "missed, with an error in a change of substrate of 0.63 eV, against a bar of 0.40 and 1.31 for predicting no change", "least_change_taken_as_resolved": "0.65 eV"}, "hole barrier": {"bar": "missed, with an error in a change of substrate of 0.80 eV, against a bar of 0.40 and 1.71 for predicting no change", "least_change_taken_as_resolved": "0.8 eV"}}, "failed": {"a barrier's change between two metals on one substrate": "an error of 0.44 eV, against a bar of 0.40 and 0.38 for predicting no change", "work of separation": "an error in a change of 1.04 J/m², against a bar of 0.45 and 0.54 for predicting no change"}}, "known_limit": "Against measurements of liquid metals on crystals with a gap, this method's works of separation did worse than predicting no change. They are those of ideal, clean faces, and can be many times the measured ones, above all on diamond, SiC and nitrides.", "warnings": ["Nothing tests how far the two crystals would react in time, or whether this interface could be grown. Other faces, endings or oxygen contents can give very different values."], "substrate": {"formula": "GeAsSe", "space_group": "Pnna", "lattice_lengths_A": [5.091, 10.189, 11.843], "face": "(001)", "cells_in_the_ending": 1, "outer_planes_before_relaxing": "As₂Se₂, Ge₃ at 1.6 Å, Ge at 1.8 Å", "on_the_relaxed_bare_face": "each element's outermost atom lies at a depth of 0.0 Å for Se, 0.3 Å for As and 1.5 Å for Ge", "hse06_gap_eV": 2.28, "r2scan_rvv10_gap_without_spin_orbit_coupling_eV": 1.83, "spin_orbit_coupling_included": true, "bare_ionisation_energy_eV": 6.04, "bare_electron_affinity_eV": 3.76}, "film": {"formula": "TiGa3", "space_group": "I4/mmm", "lattice_lengths_A": [3.751, 3.751, 8.709], "face": "(112)", "cells_in_the_ending": 1, "outer_planes_before_relaxing": "TiGa₃, TiGa₃ at 2.3 Å", "on_the_relaxed_bare_face": "each element's outermost atom lies at a depth of 0.0 Å for Ga and 0.5 Å for Ti", "note": "The lattice lengths are the unstrained crystal's, and the bare levels the strained film's.", "bare_work_function_eV": 4.26}, "fit": "2 cells of TiGa₃(112) on 1 of GeAsSe(001), with [11-1] along [100], in 51.9 Å² and 96 atoms; the film is strained by −0.1% and −4.0% in the plane and +1.0% along its normal", "values": {"electron_barrier_eV": 0.74, "hole_barrier_eV": 1.54, "work_of_separation_J_per_m2": 0.81, "shortest_distance_across_A": 2.6, "interface_dipole_eV": -0.24}, "standard_errors": {}, "definitions": {"electron_barrier_eV": "The substrate's conduction edge less the Fermi level.", "hole_barrier_eV": "The Fermi level less the substrate's valence edge.", "work_of_separation_J_per_m2": "The energy to part the interface into two relaxed slabs, with the film still strained.", "shortest_distance_across_A": "The shortest distance between an atom of the substrate and one of the film.", "interface_dipole_eV": "How far joining raises the film's levels against the substrate's, from where a common vacuum level puts them."}, "search": ["the learned potential PET-MAD, with D3's dispersion, relaxed 32 placings, and has a work of separation of 0.90 J/m² for this one", "GeAsSe ends, before relaxing and in one cell of its face, in As₂Se₂, Ge₃ at 1.6 Å, Ge at 1.8 Å", "TiGa₃ ends, before relaxing and in one cell of its face, in TiGa₃, TiGa₃ at 2.3 Å"], "other_endings": [], "bonding": "shortest distance across 2.60 Å (Ti–Se, the film's atom first); contacts within 1.17 times their covalent radii and 0.7 Å of both atoms' shortest: Ti–Se 1.9 per nm² at 2.60 Å, Ti–As 1.9 per nm² at 2.69 Å, Ga–As 1.9 per nm² at 2.74 Å", "structure": {"cell_A": [[5.091, 0.0, 0.0], [0.0, 10.189, 0.0], [0.0, 0.0, 50.4]], "symbols": "Se Se As As Ge Ge Ge Ge As As Se Se Se Se As As Ge Ge Ge Ge As As Se Se Se Se As As Ge Ge Ge Ge As As Se Se Se Se As As Ge Ge Ge Ge As As Se Se Ti Ga Ga Ga Ti Ga Ga Ga Ti Ga Ga Ga Ti Ga Ga Ga Ti Ga Ga Ga Ti Ga Ga Ga Ti Ga Ga Ga Ti Ga Ga Ga Ti Ga Ga Ga Ti Ga Ga Ga Ti Ga Ga Ga Ti Ga Ga Ga", "substrate_atoms": 48, "positions_from_the_learned_potential_A": [[4.74, 1.58, 7.64], [2.9, 8.61, 7.64], [0.4, 5.96, 7.92], [2.15, 4.23, 7.92], [3.82, 10.19, 9.13], [1.52, 7.64, 9.32], [1.03, 2.56, 9.32], [3.82, 5.1, 9.52], [0.41, 9.31, 10.72], [2.15, 0.88, 10.72], [4.72, 3.49, 11.0], [2.92, 6.7, 11.0], [0.36, 6.69, 13.62], [2.18, 3.5, 13.62], [4.69, 0.87, 13.86], [2.95, 9.32, 13.86], [1.27, 5.09, 15.11], [3.6, 2.55, 15.28], [4.04, 7.64, 15.28], [1.27, 0.0, 15.46], [4.69, 4.22, 16.71], [2.95, 5.97, 16.71], [0.36, 8.6, 16.94], [2.18, 1.59, 16.94], [4.73, 1.59, 19.54], [2.91, 8.6, 19.54], [0.4, 5.97, 19.78], [2.15, 4.22, 19.78], [3.82, 0.0, 21.03], [1.5, 7.64, 21.2], [1.05, 2.55, 21.2], [3.82, 5.09, 21.38], [0.4, 9.32, 22.63], [2.15, 0.87, 22.63], [4.73, 3.5, 22.86], [2.91, 6.69, 22.86], [0.29, 6.64, 25.54], [2.24, 3.54, 25.52], [4.66, 0.89, 25.63], [2.95, 9.28, 25.65], [1.29, 5.1, 27.0], [3.62, 2.5, 27.16], [3.98, 7.66, 27.19], [1.27, 0.04, 27.15], [4.73, 4.21, 28.55], [2.94, 5.92, 28.67], [0.56, 8.56, 28.72], [1.95, 1.74, 28.82], [0.63, 3.49, 42.42], [0.32, 6.04, 42.76], [3.09, 4.72, 42.6], [3.08, 2.26, 42.61], [1.92, 6.04, 40.37], [2.04, 3.49, 40.27], [4.51, 2.21, 40.31], [4.51, 4.77, 40.3], [3.34, 3.49, 38.02], [3.34, 6.04, 38.02], [0.79, 4.76, 38.02], [0.79, 2.22, 38.02], [4.72, 6.04, 35.78], [4.74, 3.49, 35.73], [2.17, 2.22, 35.74], [2.18, 4.76, 35.74], [1.05, 3.5, 33.4], [1.03, 6.05, 33.53], [3.59, 4.78, 33.47], [3.56, 2.23, 33.5], [2.41, 6.1, 31.3], [2.67, 3.56, 31.1], [4.94, 2.18, 31.25], [5.06, 4.8, 31.14], [0.63, 8.58, 42.42], [0.32, 0.94, 42.76], [3.09, 9.82, 42.6], [3.08, 7.35, 42.61], [1.92, 0.94, 40.37], [2.04, 8.59, 40.27], [4.51, 7.31, 40.31], [4.51, 9.87, 40.3], [3.34, 8.59, 38.02], [3.34, 0.95, 38.02], [0.79, 9.86, 38.02], [0.79, 7.32, 38.02], [4.72, 0.94, 35.77], [4.75, 8.59, 35.74], [2.18, 7.32, 35.75], [2.18, 9.86, 35.73], [1.06, 8.6, 33.39], [1.0, 0.95, 33.5], [3.58, 9.87, 33.48], [3.57, 7.33, 33.5], [2.39, 1.0, 31.27], [2.69, 8.64, 31.08], [4.97, 7.26, 31.25], [4.99, 9.9, 31.08]], "relaxed_positions_A": [[4.74, 1.58, 7.64], [2.9, 8.61, 7.64], [0.4, 5.96, 7.92], [2.15, 4.23, 7.92], [3.82, 10.19, 9.13], [1.52, 7.64, 9.32], [1.03, 2.56, 9.32], [3.82, 5.1, 9.52], [0.41, 9.31, 10.72], [2.15, 0.88, 10.72], [4.72, 3.49, 11.0], [2.92, 6.7, 11.0], [0.36, 6.69, 13.62], [2.18, 3.5, 13.62], [4.69, 0.87, 13.86], [2.95, 9.32, 13.86], [1.27, 5.09, 15.11], [3.6, 2.55, 15.28], [4.04, 7.64, 15.28], [1.27, 0.0, 15.46], [4.69, 4.22, 16.71], [2.95, 5.97, 16.71], [0.36, 8.6, 16.94], [2.18, 1.59, 16.94], [4.73, 1.59, 19.54], [2.91, 8.6, 19.54], [0.4, 5.97, 19.78], [2.15, 4.22, 19.78], [3.82, 0.0, 21.03], [1.5, 7.64, 21.2], [1.05, 2.55, 21.2], [3.82, 5.09, 21.38], [0.4, 9.32, 22.63], [2.15, 0.87, 22.63], [4.73, 3.5, 22.86], [2.91, 6.69, 22.86], [0.29, 6.61, 25.46], [2.19, 3.47, 25.5], [4.66, 0.84, 25.55], [2.95, 9.27, 25.58], [1.27, 5.08, 26.96], [3.62, 2.46, 27.12], [3.95, 7.6, 27.12], [1.26, 0.01, 27.12], [4.7, 4.2, 28.52], [2.9, 5.86, 28.68], [0.53, 8.49, 28.64], [1.98, 1.69, 28.82], [0.68, 3.52, 42.49], [0.37, 6.06, 42.82], [3.15, 4.75, 42.67], [3.14, 2.28, 42.67], [1.98, 6.06, 40.43], [2.1, 3.52, 40.34], [4.57, 2.24, 40.37], [4.57, 4.8, 40.36], [3.4, 3.52, 38.08], [3.4, 6.07, 38.08], [0.85, 4.79, 38.08], [0.85, 2.25, 38.08], [4.76, 6.06, 35.82], [4.81, 3.52, 35.79], [2.22, 2.23, 35.8], [2.23, 4.8, 35.79], [1.06, 3.52, 33.42], [1.0, 6.07, 33.54], [3.59, 4.8, 33.51], [3.56, 2.26, 33.55], [2.43, 6.11, 31.31], [2.6, 3.59, 31.06], [4.9, 2.2, 31.3], [5.06, 4.83, 31.16], [0.68, 8.61, 42.49], [0.37, 0.97, 42.82], [3.15, 9.84, 42.67], [3.14, 7.38, 42.67], [1.98, 0.97, 40.43], [2.1, 8.61, 40.34], [4.57, 7.33, 40.37], [4.57, 9.89, 40.36], [3.4, 8.61, 38.08], [3.4, 0.97, 38.08], [0.85, 9.88, 38.08], [0.85, 7.34, 38.08], [4.75, 0.97, 35.82], [4.8, 8.61, 35.78], [2.22, 7.33, 35.79], [2.22, 9.89, 35.78], [1.06, 8.62, 33.4], [0.98, 0.97, 33.54], [3.57, 9.89, 33.5], [3.59, 7.35, 33.52], [2.38, 1.04, 31.3], [2.64, 8.68, 31.05], [4.97, 7.29, 31.25], [5.0, 9.93, 31.11]], "largest_force_eV_per_A": 0.021}, "run_times": ["structure search with the learned potential PET-MAD and D3 (96 atoms): 240 s on 16 vCPUs (AMD EPYC).", "r²SCAN+rVV10 potentials and edges of a bulk crystal in our DFT code (24 atoms): 32 s on 16 vCPUs (Intel Xeon).", "HSE06 band edges of a bulk crystal in our DFT code (24 atoms): 33 s on 60 vCPUs (Intel Xeon).", "r²SCAN+rVV10 relaxation of a slab in our DFT code, 3 runs (48 to 96 atoms): 40 to 711 s each on 16 vCPUs (AMD EPYC, Intel Xeon).", "r²SCAN+rVV10 single point of a slab in our DFT code, 3 runs (48 to 96 atoms): 48 to 217 s each on 16 vCPUs (AMD EPYC, Intel Xeon)."]}